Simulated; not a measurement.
{"formula": "GaPoCl", "space_group": "Pnnm", "property": "band gap", "method": {"name": "HSE06, without phonons or spin–orbit coupling, but for the values that name the coupling", "program": "dft", "known_error": "We have no test against measurement on compounds of Po or At, and in our tests on 56 of Tl, Pb or Bi, HSE06 without spin–orbit coupling missed the measured gap by 0.5 eV on average, and was usually too wide."}, "notes": ["The change that spin–orbit coupling makes to the gap is from HSE06 made self-consistent with it.", "In our tests on 16 gaps under 4 eV, HSE06 with the coupling was 0.2 eV narrower than measured on average, and it can be 1 eV narrower in an ionic crystal.", "The remaining notes are on the crystal's structure and ground state.", "Nearly all the compounds of Po from which the hull is built are copies of like elements' compounds, so a missing competing phase is likelier than usual."], "structure": {"cell": {"a": 5.916, "b": 14.329, "c": 4.215}, "sites": [["Ga", "4g", 0.0072, 0.1879, 0], ["Po", "4g", 0.2298, 0.3536, 0], ["Cl", "4g", 0.2603, 0.0736, 0]], "relaxed_in": "r²SCAN+rVV10", "starting_structure": "a guess, made by putting other elements into another crystal's structure, with its cell estimated from like compounds, by learned potentials and a fit to DFT's volumes"}, "values": {"band_gap_eV": 2.21, "gap_type": "direct", "valence_top_at": "Γ", "conduction_bottom_at": "Γ", "least_direct_gap_eV": 2.21, "band_gap_with_spin_orbit_eV": 1.51, "least_direct_gap_with_spin_orbit_eV": 1.51}, "ground_state": {"method": "r²SCAN+rVV10", "program": "dft", "energy_above_hull_meV_per_atom": 0, "band_gap_eV": 1.84, "band_gap_with_spin_orbit_eV": 1.23, "magnetic_order": "none"}, "run_times": {"this_property": ["HSE06 single point with band energies (12 atoms, 24 k-points, bands at 4 k-points): 32 s on 16 vCPUs (Intel Xeon).", "HSE06 single point (12 atoms, 12 k-points): 15 s on 16 vCPUs (Intel Xeon).", "HSE06+SOC single point (12 atoms, 12 k-points): 6.5 min on 16 vCPUs (Intel Xeon).", "Together these used 1.9 vCPU-hours."]}}